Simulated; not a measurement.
{"reaction": "HfCl4 + Al(CH3)3 → Hf(CH3)Cl3 + Al(CH3)2Cl", "what": "Exchange of ligands in the gas: Cl on Hf changes places with CH3 on the Al of Al(CH3)3.", "about": "One reaction of two uncharged molecules in the gas. The first is a precursor for atomic layer or chemical vapour deposition, a fragment of one or the product of its earlier exchanges, and the other a co-reactant, etchant, by-product or radical that it may meet. Such reactions run where doses overlap, and are only analogues of those on a surface. The reaction was listed by rule, so the same pair may react faster in another way, and its molecules may never have been made. Each is taken as a monomer, though some, such as BH3 and many of Al's, dimerise. Formulas show which atoms are joined, and no multiple bonds.", "method": {"program": "PySCF 2.15.1, in Gaussian basis sets with density fitting. Elements beyond Kr have scalar-relativistic core potentials, and lighter ones no relativity.", "search": "The learned potential OrbMol-v2 searched each molecule's shapes, conformers and spins. It sought the path from random guesses with the bonds half made, and by drawing the free molecules together, and followed each saddle down on both sides. Isomers of one complex are taken to interconvert freely.", "structures": "The lowest few forms of each molecule and the lowest path's saddles were relaxed in ωB97X-D3(BJ), in def2-TZVP with def2-SVP on C and H. So were that path's intermediates, and the reactants' complex and the deepest one where the potential binds them by over 34 kJ/mol, in one whole spin. That functional also gave the harmonic vibrations (by finite differences), the dipoles, the Mayer bond orders and the Hirshfeld charges, whose free atoms are spherical, spin-restricted Hartree–Fock ones.", "energies": "Single points on those structures in def2-TZVPD, with no counterpoise correction. ωB97M-V is the main method, and each molecule has the spin that is lowest in it. Open shells are unrestricted, and so is a singlet saddle, pair's complex or molecule with a partly filled d shell, where ωB97X-D3(BJ) finds that lower. Those states were tested for stability only in that functional, from which the others start. The d⁰ molecules of Cr, Ru and Os were tested too, unless a doubt says otherwise, but are taken as open shells only where all four functionals prefer that by 8 kJ/mol or more, since exact exchange favours it. Other singlet molecules are restricted and untested. r²SCAN has no exact exchange, and usually puts barriers too low. Spin–orbit coupling is left out, but for the levels of free O, OH and halogen atoms, which are from separate first-order PBE0 runs in our DFT code.", "CCSD(T)": "On restricted Hartree–Fock orbitals with a frozen core, in def2-TZVPP, plus MP2's change on going to def2-QZVPP. It isn't extrapolated to a complete basis. Transition metals' outer s and p shells, and the d shells of Ga to Br and In to I, are correlated in these valence bases with no counterpoise correction, which overbinds their saddles and complexes (by up to 26 kJ/mol, or 39%, in a few tests in MP2).", "thermal_terms": "Ideal gases at 1 bar, of rigid rotors with unscaled harmonic vibrations, each in one conformer. The entropy of modes under about 100 cm⁻¹ is damped by Grimme's formula. All the methods share these terms.", "rates": "Transition-state theory from the free reactants over each saddle, with Eckart's tunnelling. That is in series with their meeting, as hard spheres 5 Å across, and with the products' parting, by detailed balance with such a meeting (or for a single product, with its falling apart at kT/h). They're forward rates, in the limit of high pressure, with any complex in a steady state. An error of 10 kJ/mol changes one eightfold at 300 °C. The shared entropies' error can be tenfold too, and isn't in the spread."}, "known_errors": ["Against measurements on small molecules, ωB97M-V missed three of our five marks. Its reaction enthalpies are off by 7 kJ/mol on average (8%) in 27 cases with no transition metal, which passed, and by 20 (24%) in 14 with one, which missed. Its 16 rates of abstraction are off threefold on average, which passed. Its 12 other rates are off twentyfold, and their changes between like cases by 106%, which missed. The worst are its only two of transition metals: Ti(NMe2)4 with NH3 is ten million times too slow, for no known reason, and Fe(CO)4 with H2, which changes spin, 20,000 times too fast. Its 20 activation energies are off by 7 kJ/mol (42%), which missed. In that order CCSD(T), which lacks that Ti case, is off by 6%, 16%, elevenfold, eightfold and 21%. Four more cases have no calculated rate. Nearly all the rates are of silanes and germanes, and none is of Mo, W, Ru, Rh or Ir, nor of an exchange between centres, a silylation, an addition to an oxo or a transfer of O.", "In 47 random cases with a rate, most of them small, a separate search from other random starts gave one over ten times higher in 1 (2%), by 300,000 times, and over ten times lower in 2.", "DFT refines only the potential's lowest saddle for a stage, unless that fails. "], "molecules": {"HfCl4": {"spin": "singlet", "reacting_bonds": ["Hf–Cl 2.31 Å, order 1.17"], "charges_e": ["Hf +0.66"], "dipole_D": 0.0, "symmetry_number": 12}, "Al(CH3)3": {"spin": "singlet", "reacting_bonds": ["Al–C 1.96 Å, order 1.05"], "dipole_D": 0.01, "symmetry_number": 6}, "Hf(CH3)Cl3": {"spin": "singlet", "reacting_bonds": ["Hf–C 2.17 Å, order 1.10"], "charges_e": ["Hf +0.68"], "dipole_D": 1.23, "symmetry_number": 3}, "Al(CH3)2Cl": {"spin": "singlet", "reacting_bonds": ["Al–Cl 2.11 Å, order 1.14"], "charges_e": ["Al +0.58"], "dipole_D": 2.18, "symmetry_number": 2}}, "reaction_enthalpy_at_298_K_kJ_mol": {"ωB97M-V": 10.5, "PW6B95-D3(BJ)": 13.0, "PBE0-D3(BJ)": 12.0, "r²SCAN-D4": 12.3, "CCSD(T)": 12.3, "range": "2.5 kJ/mol, 21% of their mean size", "signs": "agree"}, "of_which_zero_point_kJ_mol": -0.6, "reaction_entropy_at_298_K_J_mol_K": 20.8, "ωB97M-V_reaction_free_energy_at_1_bar_kJ_mol": {"100 °C": 2.4, "200 °C": -0.1, "300 °C": -2.8, "400 °C": -5.5}, "paths": [{"whole_spin": "singlet", "tries": 64, "path": "The lowest found. A lower one may exist.", "stages": [{"no_barrier": "On the potential the free reactants can fall together into an intermediate with both the old and the new bonds with no barrier. ωB97X-D3(BJ) single points at 21 places on that approach, from +2 to -87 kJ/mol over those molecules in their lowest spins, show none over 4 kJ/mol, though one between two of them wouldn't show, and that functional and basis tend to bind more than ωB97M-V does."}, {"no_barrier": "On the potential the free products can fall together into an intermediate with both the old and the new bonds with no barrier. ωB97X-D3(BJ) single points at 17 places on that approach, from +2 to -100 kJ/mol over those molecules in their lowest spins, show none over 4 kJ/mol, though one between two of them wouldn't show, and that functional and basis tend to bind more than ωB97M-V does."}], "lowest_complexes_found": [{"what": "an intermediate with both the old and the new bonds", "enthalpy_over_the_free_reactants_at_298_K_kJ_mol": {"ωB97M-V": -72.8, "PW6B95-D3(BJ)": -80.5, "PBE0-D3(BJ)": -75.2, "r²SCAN-D4": -71.4, "range": "9.1 kJ/mol, 12% of their mean size", "signs": "agree"}, "entropy_at_298_K_J_mol_K": -185.3, "parting": ["Hf–Cl 2.60 Å, order 0.51", "Al–C 2.01 Å, order 0.79"], "forming": ["Hf–C 2.58 Å, order 0.39", "Al–Cl 2.25 Å, order 0.69"], "other_bonds_between_the_two": ["Hf–Al 2.76 Å, order 0.15", "Hf–C 2.58 Å, order 0.39"], "charge_on_the_first_reactants_atoms_e": -0.14}, {"what": "the products' complex", "enthalpy_over_the_free_reactants_at_298_K_kJ_mol": {"ωB97M-V": -80.2, "PW6B95-D3(BJ)": -79.2, "PBE0-D3(BJ)": -78.6, "r²SCAN-D4": -76.2, "range": "4.0 kJ/mol, 5% of their mean size", "signs": "agree"}, "entropy_at_298_K_J_mol_K": -158.2, "parting": ["Hf–Cl 2.56 Å, order 0.57", "Al–C 4.26 Å, order 0.00"], "forming": ["Hf–C 2.16 Å, order 1.17", "Al–Cl 2.29 Å, order 0.61"], "other_bonds_between_the_two": ["Cl–Al 2.30 Å, order 0.61"], "charge_on_the_first_reactants_atoms_e": 0.04}]}], "rates": {"no_saddle": "The methods enter only by the reaction's free energy, so their agreement says nothing of the rate's error.", "°C": [100, 200, 300, 400], "log10_rate_constant_cm3_per_molecule_and_s": {"ωB97M-V": [-10.1, -9.8, -9.7, -9.6], "PW6B95-D3(BJ)": [-10.3, -10.0, -9.8, -9.6], "PBE0-D3(BJ)": [-10.2, -9.9, -9.7, -9.6], "r²SCAN-D4": [-10.3, -9.9, -9.7, -9.6], "CCSD(T)": [-10.3, -9.9, -9.7, -9.6], "range": [0.2, 0.2, 0.1, 0.0]}, "ωB97M-V_log10_chance_per_collision": [-0.5, -0.3, -0.2, -0.1], "ωB97M-V_limited_at_300_°C_by": "the reactants' meeting, so this is only a ceiling, and the need to line up can make the real rate far lower"}, "run_times": ["search over shapes, conformers and spins, with the learned potential OrbMol-v2, 4 runs (5 to 13 atoms): 17 to 28 s each on 4 vCPUs (AMD EPYC, Intel Xeon).", "ωB97X-D3(BJ) relaxations and vibrations, and single points in four functionals, in PySCF, 2 runs (5 to 8 atoms): 173 to 181 s each on 8 vCPUs (AMD EPYC).", "ωB97X-D3(BJ) relaxations and vibrations, and single points in four functionals, in PySCF, 2 runs (10 to 13 atoms): 141 to 320 s each on 4 vCPUs (AMD EPYC).", "search for a reaction's path, with the learned potential OrbMol-v2 (18 atoms): 339 s on 16 vCPUs (Intel Xeon).", "ωB97X-D3(BJ) single points along a path, in PySCF, 2 runs (18 atoms): 269 to 373 s each on 16 vCPUs (AMD EPYC).", "ωB97X-D3(BJ) relaxation of a complex, its vibrations, and single points in four functionals, in PySCF, 2 runs (18 atoms): 1,154 to 1,411 s each on 16 vCPUs (AMD EPYC).", "CCSD(T) in a triple-zeta basis, and MP2 in that and a quadruple-zeta one, in PySCF, 4 runs (5 to 13 atoms): 167 to 671 s each on 8 vCPUs (AMD EPYC, Intel Xeon)."]}